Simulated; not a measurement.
{"series": "Adsorption of pyridine on the Cl-ended (100) faces of Si and Ge", "what_changes": "the share of Ge", "about": "These values are gathered from the members' own records, and the series may have further members that aren't given here. A pair of members is compared in the methods that have both. The methods disagree on it if two put it in opposite orders, each by more than any stated margin, and it's otherwise too close to tell if one is within that margin. Signs are counted likewise. A percentage is null where the mean size is within the margin. Agreement between methods doesn't show that they're right.", "quantities": [{"quantity": "adsorption energy, in eV", "methods_and_checks": ["Plane-wave PAW DFT, with one adsorbate in a periodic slab's cell. A learned potential proposed the poses, r²SCAN+rVV10 relaxed the best, and the other functionals took its lowest structure, which they relaxed again on metals and left as it was elsewhere, so another form may be lower in them. Each value is for the lowest structure found in which the adsorbate stays whole, counted from the clean slab and the free adsorbate, and is negative for binding. A member that reacted in every start, or in effect in its lowest structure, is missing. Reactions weren't searched for and no barrier was calculated, so a member with no remark on a lower product may be only metastable too. Members can also differ in their cell, as each one's coverage shows, and unlike surfaces in their slab's thickness and in how fully they're ended."], "members": [{"member": "Si(100)-(2×1), with one Cl on each dimer atom", "note": "0.8 per nm²; no bond to the surface; its class is unchecked against measurements", "r²SCAN+rVV10": -0.3, "rev-vdW-DF2": -0.27, "RPBE-D3": -0.28, "HSE06-D3": -0.33, "ωB97M-V": -0.33}, {"member": "Si₀.₅Ge₀.₅(100)-(2×1), with one Cl on each dimer atom", "note": "0.8 per nm²; N bonded to the surface's Ge at 2.00 Å, with 1 Ge–Cl bond of the slab opened; its class is unchecked against measurements", "r²SCAN+rVV10": -0.59, "rev-vdW-DF2": -0.55, "RPBE-D3": -0.25, "HSE06-D3": -0.58, "ωB97M-V": -0.68}, {"member": "Ge(100)-(2×1), with one Cl on each dimer atom", "note": "0.8 per nm²; N bonded to the surface's Ge at 1.98 Å, with 1 Ge–Cl bond of the slab opened; its class is unchecked against measurements", "r²SCAN+rVV10": -0.56, "rev-vdW-DF2": -0.53, "RPBE-D3": -0.24, "HSE06-D3": -0.53, "ωB97M-V": -0.6}], "agreement": {"margin": 0.05, "all methods": {"on_each_member's_sign": {"agree": 3, "disagree": 0}, "on_each_pair's_order": {"agree": 0, "disagree": 0, "too_close_to_tell": 3}}, "rev-vdW-DF2 against r²SCAN+rVV10": {"on_each_member's_sign": {"agree": 3, "disagree": 0}, "on_each_pair's_order": {"agree": 2, "disagree": 0, "too_close_to_tell": 1}, "mean_difference": 0.0333, "mean_absolute_difference_as_percent_of_the_mean_size": 6.9, "mean_absolute_difference_in_changes_between_members_as_percent_of_their_mean_size": 3.4}, "RPBE-D3 against r²SCAN+rVV10": {"on_each_member's_sign": {"agree": 3, "disagree": 0}, "on_each_pair's_order": {"agree": 0, "disagree": 0, "too_close_to_tell": 3}, "mean_difference": 0.227, "mean_absolute_difference_as_percent_of_the_mean_size": 46.9, "mean_absolute_difference_in_changes_between_members_as_percent_of_their_mean_size": 110.3}, "HSE06-D3 against r²SCAN+rVV10": {"on_each_member's_sign": {"agree": 3, "disagree": 0}, "on_each_pair's_order": {"agree": 2, "disagree": 0, "too_close_to_tell": 1}, "mean_difference": 0.00333, "mean_absolute_difference_as_percent_of_the_mean_size": 4.8, "mean_absolute_difference_in_changes_between_members_as_percent_of_their_mean_size": 20.7}, "ωB97M-V against r²SCAN+rVV10": {"on_each_member's_sign": {"agree": 3, "disagree": 0}, "on_each_pair's_order": {"agree": 2, "disagree": 0, "too_close_to_tell": 1}, "mean_difference": -0.0533, "mean_absolute_difference_as_percent_of_the_mean_size": 11.0, "mean_absolute_difference_in_changes_between_members_as_percent_of_their_mean_size": 20.7}}}]}